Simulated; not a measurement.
{"formula": "Rb2RuTe3O12", "space_group": "R-3m", "property": "orbital make-up of the electronic states", "method": {"name": "r²SCAN, with Löwdin's projections of the states", "program": "our DFT code", "known_error": "In our tests on 61 crystals, our DFT code and VASP agreed within 0.05 eV on a centre and 1 point on a share nine times in ten, but another choice of orbitals often changes a share by 10 to 60% of itself, and typically moves a centre by 0.1 eV, or by 0.3 for an early metal's d and 0.7 for a metal's p."}, "notes": ["Our DFT code projects the states on free atoms' orbitals, made orthogonal by Löwdin's method, and our own script averages over energy, so counts and shares are approximate.", "A shell's centre is the mean energy of the middle 80% of its filled states, over all its element's atoms, and its marks are the means around their 10% and 90% points. Its count includes its share of the bonds, so a formally empty shell has one too.", "What a shell has below the lowest energy that is counted, as in the 2s bands of N, O and F, is left out, so its count can be short.", "Energies are from the valence-band top, and states are counted down to −12 eV, or −17 for Rb 4p and Te 5s. A shell may have gaps between its marks, so its centre is a mean and needn't be a level. Weight in a distant band can pull a mark far out, and the centre too.", "The shares of the highest filled and the lowest empty state are means over any states that are degenerate with them. Those within 0.3 eV can differ, since a flatter band nearby can outweigh that state.", "The rest of the states lies in shells that aren't named, such as most elements' outer s, or in no orbital, as between the atoms. Most metals' empty p shells aren't projected on, so their neighbours' counts and shares take in part of that weight.", "These states are calculated without spin–orbit coupling, which would split Rb 4p and Te 5p.", "The remaining notes are on the crystal's structure and ground state.", "The magnetic orders were compared without spin–orbit coupling, which is strong on Ru, and can change which is lowest.", "r²SCAN can choose the wrong magnetic order, or give one to a crystal that really has none."], "caution": "The crystal's structure or ground state is in some doubt; see the notes after the results.", "structure": {"cell": {"a": 7.234, "c": 17.207}, "sites": [["Rb", "6c", 0, 0, 0.373], ["Ru", "3a", 0, 0, 0], ["Te", "9d", 0.5, 0, 0.5], ["O", "18h", 0.1307, 0.8693, 0.1901], ["O", "18h", 0.1348, 0.8652, 0.9408]], "relaxed_in": "r²SCAN", "starting_structure": "a guess, made by putting other elements into another crystal's structure, and relaxing or resizing it with learned potentials"}, "values": {"filled_shells": {"Rb 4p": {"electrons_per_atom": 6.0, "centre_eV": -9.82, "lower_mark_eV": -9.9, "upper_mark_eV": -9.7}, "Ru 4d": {"electrons_per_atom": 5.8, "centre_eV": -3.49, "lower_mark_eV": -7.2, "upper_mark_eV": -0.3}, "Te 5s": {"electrons_per_atom": 0.7, "centre_eV": -11.13, "lower_mark_eV": -12.6, "upper_mark_eV": -5.2}, "Te 5p": {"electrons_per_atom": 1.2, "centre_eV": -7.15, "lower_mark_eV": -9.4, "upper_mark_eV": -4.1}, "O 2p": {"electrons_per_atom": 4.9, "centre_eV": -3.87, "lower_mark_eV": -7.4, "upper_mark_eV": -2.0}}, "shares_within_0.3_eV_of_the_valence_band_top_percent": {"Ru 4d": 61, "O 2p": 29, "Te 5s": 5, "Te 5p": 1, "the rest": 4}, "shares_within_0.3_eV_of_the_conduction_band_bottom_percent": {"Ru 4d": 61, "O 2p": 29, "Te 5s": 3, "Te 5p": 2, "the rest": 4}, "shares_of_the_highest_filled_state_percent": {"Ru 4d": 63, "O 2p": 29, "Te 5s": 4, "Te 5p": 1, "the rest": 3}, "shares_of_the_lowest_empty_state_percent": {"Ru 4d": 56, "O 2p": 29, "Te 5s": 6, "Te 5p": 4, "the rest": 6}}, "ground_state": {"method": "r²SCAN", "program": "our DFT code", "energy_above_hull_meV_per_atom": 0, "magnetic_order": "antiferromagnetic"}, "notes_on_the_results": {"notes": ["The highest energy at which Rb 4p holds most of the states is −9.67 eV, with no empty range between that and the next filled states.", "The remaining notes are on the crystal's structure and ground state.", "Without a U, the gap in r²SCAN of a compound with moments on an open d shell can be several times too narrow."]}, "run_times": {"this_property": ["Our DFT code, r²SCAN single point with density of states (36 atoms, 5×5×5 k-mesh, 9×9×9 k-mesh for the density of states, spin-polarised): 2.8 min on 16 vCPUs (Intel Xeon)."]}}